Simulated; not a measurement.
{"subject": "Diffusion of Nb's own atoms along the Σ3 (112)[1-10] symmetric tilt boundary of Nb (bcc)", "series": ["Solutes and the host's own atoms diffusing along the Σ3 (112)[1-10] symmetric tilt boundary of Nb (bcc), in which the moving element changes", "Diffusion of the host's own atoms along grain boundaries of Nb (bcc), in which the boundary changes", "Diffusion of the host's own atoms along the Σ3 (112)[1-10] symmetric tilt boundary of metals, in which the host changes"], "method": "Plane-wave PAW r²SCAN in our DFT code, at a cutoff of 330 eV, with no spin–orbit coupling, zero-point energy, tunnelling or entropy. The periodic cell has 120 sites and one defect, 9.3 Å from its images. Its size is fixed, as are the atoms at its second boundary, 13.5 Å away. The perfect crystal's cell has 128 sites, and meshes that are about as dense. A learned potential proposed the defect's forms and the hops between them, some of several atoms at once, within about 4.5 Å of the boundary. An optimiser of ours then relaxed on r²SCAN's forces the forms that might be lowest, and the forms and saddles of the lowest routes, aiming at 0.03 eV/Å, on 5 k-points and with a Gaussian smearing of 0.25 eV. Those runs had no spin. Hops in which atoms pass from site to site in a ring round the cell were left out. Each relaxed hop was traced from end to end, in steps that move no atom by more than about 1 Å, so a short one may have no points but its ends and its top. No frequencies were calculated. Each energy is a single point on 25 k-points, with a search for lower electronic states, extrapolated from a smearing of 0.15 eV. There the program solves a few k-points and interpolates to the rest, and the search's trials take a coarser mesh. The other methods are such single points on r²SCAN's deciding structures, on 25 k-points, scaled to their own volume of Nb: PBEsol (300 eV, lengths × 0.99) and RPBE (300 eV, lengths × 1.0079). Lengths, charges and moments are r²SCAN's. A route is a chain of hops that carries the defect on without end, at least partly along the named direction, and its migration barrier is its highest point over that defect's lowest form. An activation energy adds the cost of forming that defect, with the host's atoms taken from or given to the perfect crystal.", "known_errors": "In random cases without a gap, a second search, twice as hard and on another potential, changed the easiest direction's value by 0.03 eV on average (2% of the mean value), and by over 0.1 eV in 4 of 32, and the other direction's by 0.02 eV on average (1% of the mean value), and by over 0.1 eV in 3 of 32. In tests, mostly of metals' grain boundaries, a new search in a cell of about twice the area changed the easiest direction's value by 0.15 eV on average (8% of the mean value), and by over 0.1 eV in 7 of 12, and the other direction's by 0.13 eV on average (6% of the mean value), and by over 0.1 eV in 3 of 11. One ordered boundary or interface at 0 K isn't a real one, which is more disordered and has many routes.", "lab_check": "This sort missed its lab check, of activation energies in metals. Differences between guests in one metal were off by 0.41 eV, or 148% of their measured size. Differences between metals' self-diffusion were off by 0.50 eV, or 54% of their measured size. Most guests' measurements are of the triple product, which includes segregation, and were compared with the route's top over the guest in the perfect crystal. The median of three of our higher-energy boundaries stood for a polycrystal. Each was taken in its easiest direction, though a real polycrystal needs the harder ones too.", "clean_boundary": {"method": "r²SCAN", "crystal": "bcc", "sigma": 3, "disorientation_deg": 60.0, "energy_J_m2": 0.239, "excess_volume_A": 0.03, "work_of_separation_J_m2": 4.81, "roomiest_hole_radius_A": 1.9, "roomiest_hole_radius_in_the_bulk_A": 1.85, "repeat_in_coincidence_cells": 1, "found_by": "A search of 4,471 trials on interatomic potentials, ranked by the learned PET-MAD, varied the grains' slide, the boundary's number of atoms and its repeat, at the crystal's composition. r²SCAN relaxed the lowest candidates, and this is the lowest of those that ended soundly, or the simplest that ties with it."}, "doubts": ["Some of these results are doubtful; see the notes after them."], "in_the_perfect_crystal": [{"defect": "the Nb vacancy", "searched": {"PET-MAD": {"starts": 5, "forms": 1, "paths": 2}, "r²SCAN": {"forms": 1, "paths": 1}}, "forms": [{"form": "A", "emptiest_Nb_site_before_it_was_emptied": {"neighbours_A": {"Nb": [2.86, 2.86, 2.86, 2.86, 2.86, 2.86, 2.86, 2.86, 3.3, 3.3, 3.3, 3.3, 3.3, 3.3]}, "next_atom_beyond_those_A": 4.67, "Voronoi_volume_A3": 18.0}, "nearest_atom_to_that_site_now_A": 2.72, "over_the_lowest_form_eV": {"r²SCAN": 0.0}}], "formation_energy_eV": {"r²SCAN": 2.8, "PBEsol": 2.87, "RPBE": 2.64}, "main_hops": [{"hop": 1, "between_forms": ["A", "A"], "atoms_that_move_A": [["Nb", 2.6]], "Nb_at_the_top": {"neighbours_A": {"Nb": [2.83, 2.83, 2.83, 2.83, 2.83, 2.83]}, "next_atom_beyond_those_A": 3.49, "Voronoi_volume_A3": 22.1, "Bader_charge_e": 0.1}}], "lowest_route_in_any_direction": {"hops_in_a_repeat": 1, "repeat_A": 2.86, "highest_hop": 1}}, {"defect": "the Nb interstitial", "searched": {"PET-MAD": {"starts": 35, "forms": 2, "paths": 166}, "r²SCAN": {"forms": 1, "paths": 4, "further_tops_looked_at": 3}}, "forms": [{"form": "A", "Nb_atom_farthest_off_a_site": {"neighbours_A": {"Nb": [2.44, 2.44, 2.77, 2.77, 2.78, 2.82, 2.83, 2.83]}, "next_atom_beyond_those_A": 3.57, "Voronoi_volume_A3": 16.4, "from_the_nearest_Nb_site_A": 1.34, "Bader_charge_e": -0.37}, "host_atoms_well_off_their_sites": 3, "over_the_lowest_form_eV": {"r²SCAN": 0.0}}], "formation_energy_eV": {"r²SCAN": 3.86, "PBEsol": 4.25, "RPBE": 3.93}, "main_hops": [{"hop": 1, "between_forms": ["A", "A"], "atoms_that_move_A": [["Nb", 2.38], ["Nb", 1.29], ["Nb", 1.03], ["Nb", 0.93], ["Nb", 0.91]], "Nb_at_the_top": {"neighbours_A": {"Nb": [2.35, 2.47, 2.57, 2.63, 2.83, 2.92, 2.97]}, "next_atom_beyond_those_A": 3.17, "Voronoi_volume_A3": 16.2, "Bader_charge_e": -0.41}, "top_over_its_two_ends_eV": {"r²SCAN": [0.22, 0.22]}, "top_over_the_lowest_form_eV": {"r²SCAN": 0.22}}], "lowest_route_in_any_direction": {"hops_in_a_repeat": 2, "repeat_A": 2.73, "highest_hop": 1, "migration_barrier_eV": {"r²SCAN": 0.22, "PBEsol": 0.21, "RPBE": 0.23}}}], "at_the_boundary": [{"defect": "the Nb vacancy", "searched": {"PET-MAD": {"starts": 15, "forms": 3, "paths": 9}, "r²SCAN": {"forms": 3, "paths": 2, "further_tops_looked_at": 1}}, "forms": [{"form": "A", "emptiest_Nb_site_before_it_was_emptied": {"height_A": 2.06, "neighbours_A": {"Nb": [2.8, 2.83, 2.84, 2.84, 2.85, 2.85, 2.86, 2.86, 3.29, 3.3, 3.3, 3.37, 3.37, 3.57]}, "next_atom_beyond_those_A": 4.4, "Voronoi_volume_A3": 18.0}, "nearest_atom_to_that_site_now_A": 2.64, "over_the_lowest_form_eV": {"r²SCAN": 0.0}}, {"form": "B", "emptiest_Nb_site_before_it_was_emptied": {"height_A": 0.68, "neighbours_A": {"Nb": [2.8, 2.84, 2.84, 2.86, 2.86, 2.9, 3.06, 3.06, 3.06, 3.06, 3.25, 3.37, 3.37, 3.57]}, "next_atom_beyond_those_A": 4.4, "Voronoi_volume_A3": 18.3}, "nearest_atom_to_that_site_now_A": 2.54, "over_the_lowest_form_eV": {"r²SCAN": 0.19}}, {"form": "C", "emptiest_Nb_site_before_it_was_emptied": {"height_A": 3.38, "neighbours_A": {"Nb": [2.85, 2.85, 2.85, 2.86, 2.86, 2.87, 2.87, 2.9, 3.25, 3.29, 3.29, 3.3, 3.3, 3.31]}, "next_atom_beyond_those_A": 4.65, "Voronoi_volume_A3": 18.0}, "nearest_atom_to_that_site_now_A": 2.7, "over_the_lowest_form_eV": {"r²SCAN": 0.47}}], "formation_energy_eV": {"r²SCAN": 2.53, "PBEsol": 2.55, "RPBE": 2.34}, "main_hops": [{"hop": 1, "between_forms": ["A", "A"], "atoms_that_move_A": [["Nb", 2.52]], "Nb_at_the_top": {"height_A": 2.0, "neighbours_A": {"Nb": [2.8, 2.8, 2.8, 2.81, 2.82, 2.87, 3.17, 3.41, 3.41, 3.52, 3.55, 3.56]}, "next_atom_beyond_those_A": 4.01, "Voronoi_volume_A3": 21.4, "Bader_charge_e": 0.05}}, {"hop": 2, "between_forms": ["A", "B"], "atoms_that_move_A": [["Nb", 2.59]], "Nb_at_the_top": {"height_A": 1.43, "neighbours_A": {"Nb": [2.7, 2.77, 2.8, 2.8, 2.87, 2.98]}, "next_atom_beyond_those_A": 3.35, "Voronoi_volume_A3": 21.7, "Bader_charge_e": 0.07}, "top_over_its_two_ends_eV": {"r²SCAN": [0.61]}, "top_over_the_lowest_form_eV": {"r²SCAN": 0.61}}], "lowest_route_along_[1-10]": {"hops_in_a_repeat": 2, "repeat_A": {"[1-10]": 4.67, "[11-1]": 0.0}, "highest_hop": 2, "migration_barrier_eV": {"r²SCAN": 0.61, "PBEsol": 0.6, "RPBE": 0.59}}, "lowest_route_along_[11-1]": {"hops_in_a_repeat": 1, "repeat_A": {"[1-10]": 0.0, "[11-1]": 2.86}, "highest_hop": 1, "migration_barrier_eV": {"r²SCAN": 0.4, "PBEsol": 0.38, "RPBE": 0.36}}}, {"defect": "the Nb interstitial", "searched": {"PET-MAD": {"starts": 69, "forms": 10, "paths": 354}, "r²SCAN": {"forms": 6, "paths": 5, "further_tops_looked_at": 58}}, "forms": [{"form": "A", "Nb_atom_farthest_off_a_site": {"height_A": 1.89, "neighbours_A": {"Nb": [2.47, 2.49]}, "next_atom_beyond_those_A": 2.79, "Voronoi_volume_A3": 17.0, "from_the_nearest_Nb_site_A": 1.3, "Bader_charge_e": -0.18}, "host_atoms_well_off_their_sites": 3, "over_the_lowest_form_eV": {"r²SCAN": 0.0}}, {"form": "B", "Nb_atom_farthest_off_a_site": {"height_A": 1.86, "neighbours_A": {"Nb": [2.45, 2.49]}, "next_atom_beyond_those_A": 2.84, "Voronoi_volume_A3": 17.0, "from_the_nearest_Nb_site_A": 1.44, "Bader_charge_e": -0.18}, "host_atoms_well_off_their_sites": 3, "over_the_lowest_form_eV": {"r²SCAN": 0.0}}, {"form": "C", "Nb_atom_farthest_off_a_site": {"height_A": 3.0, "neighbours_A": {"Nb": [2.37, 2.45, 2.66, 2.88, 2.9, 2.93, 2.97]}, "next_atom_beyond_those_A": 3.03, "Voronoi_volume_A3": 16.5, "from_the_nearest_Nb_site_A": 1.46, "Bader_charge_e": -0.31}, "host_atoms_well_off_their_sites": 9, "over_the_lowest_form_eV": {"r²SCAN": 0.25}}, {"form": "D", "Nb_atom_farthest_off_a_site": {"height_A": 0.71, "neighbours_A": {"Nb": [2.41, 2.46, 2.57, 2.61, 2.78, 2.79, 2.79]}, "next_atom_beyond_those_A": 3.13, "Voronoi_volume_A3": 15.9, "from_the_nearest_Nb_site_A": 1.51, "Bader_charge_e": -0.53}, "host_atoms_well_off_their_sites": 2, "over_the_lowest_form_eV": {"r²SCAN": 0.87}}, {"form": "E", "Nb_atom_farthest_off_a_site": {"height_A": 0.7, "neighbours_A": {"Nb": [2.41, 2.46, 2.58, 2.6, 2.77, 2.77, 2.8]}, "next_atom_beyond_those_A": 3.15, "Voronoi_volume_A3": 15.9, "from_the_nearest_Nb_site_A": 1.51, "Bader_charge_e": -0.53}, "host_atoms_well_off_their_sites": 2, "over_the_lowest_form_eV": {"r²SCAN": 0.87}}, {"form": "F", "Nb_atom_farthest_off_a_site": {"height_A": 1.02, "neighbours_A": {"Nb": [2.39, 2.44, 2.55, 2.66, 2.68, 2.82, 2.88]}, "next_atom_beyond_those_A": 3.33, "Voronoi_volume_A3": 15.8, "from_the_nearest_Nb_site_A": 1.37, "Bader_charge_e": -0.45}, "host_atoms_well_off_their_sites": 2, "over_the_lowest_form_eV": {"r²SCAN": 1.06}}], "formation_energy_eV": {"r²SCAN": 3.01, "PBEsol": 3.29, "RPBE": 3.05}, "main_hops": [{"hop": 1, "between_forms": ["A", "A"], "atoms_that_move_A": [["Nb", 0.58]], "Nb_at_the_top": {"height_A": 2.05, "neighbours_A": {"Nb": [2.43, 2.46]}, "next_atom_beyond_those_A": 2.77, "Voronoi_volume_A3": 17.0, "Bader_charge_e": -0.2}, "top_over_its_two_ends_eV": {"r²SCAN": [0.0, 0.0]}, "top_over_the_lowest_form_eV": {"r²SCAN": 0.0}}, {"hop": 2, "between_forms": ["B", "D"], "atoms_that_move_A": [["Nb", 3.85], ["Nb", 1.15], ["Nb", 1.15], ["Nb", 0.98]], "Nb_at_the_top": {"height_A": 0.43, "neighbours_A": {"Nb": [2.35, 2.46, 2.53, 2.64, 2.82, 2.91]}, "next_atom_beyond_those_A": 3.05, "Voronoi_volume_A3": 16.2}, "top_over_its_two_ends_eV": {"r²SCAN": [1.03, 0.17]}, "top_over_the_lowest_form_eV": {"r²SCAN": 1.04}}], "lowest_route_along_[1-10]": {"hops_in_a_repeat": 2, "repeat_A": {"[1-10]": 4.67, "[11-1]": 0.0}, "highest_hop": 2, "migration_barrier_eV": {"r²SCAN": 1.04, "PBEsol": 1.05, "RPBE": 1.0}}, "lowest_route_along_[11-1]": {"hops_in_a_repeat": 1, "repeat_A": {"[1-10]": 0.0, "[11-1]": 2.86}, "highest_hop": 1, "migration_barrier_eV": {"r²SCAN": 0.0, "PBEsol": 0.01, "RPBE": 0.0}}}], "result": {"in the perfect crystal": {"carried_in_r²SCAN_by": "the Nb vacancy", "activation_energy_eV": {"r²SCAN": 3.22, "PBEsol": 3.26, "RPBE": 3.07}}, "along [1-10]": {"carried_in_r²SCAN_by": "the Nb vacancy", "activation_energy_eV": {"r²SCAN": 3.14, "PBEsol": 3.15, "RPBE": 2.93}}, "along [11-1]": {"carried_in_r²SCAN_by": "the Nb vacancy", "activation_energy_eV": {"r²SCAN": 2.93, "PBEsol": 2.93, "RPBE": 2.7}}, "easiest_direction_less_the_perfect_crystal_eV": {"r²SCAN": -0.29, "PBEsol": -0.33, "RPBE": -0.37}, "agreement": "The methods agree on the sign. In r²SCAN, PBEsol and RPBE the activation energy is lower along the boundary. They span 0.08 eV, or 22% of the largest.", "second_code": "On the same structures and the relaxations' k-points, r²SCAN gives the easiest route a migration barrier of 0.41 eV in our DFT code and 0.41 eV in VASP, 1% apart.", "log10_rates": {"about": "The common logarithm of (kT/h) exp(−E/kT), per second, with that activation energy as E. The prefactor is assumed, and entropies and correlation are left out, so it may be off by a few powers of ten.", "at_100_C": {"easiest direction": {"r²SCAN": -26.7, "PBEsol": -26.7, "RPBE": -23.6, "spread": 3.1}, "perfect crystal": {"r²SCAN": -30.6, "PBEsol": -31.1, "RPBE": -28.6, "spread": 2.5}}, "at_400_C": {"easiest direction": {"r²SCAN": -8.8, "PBEsol": -8.8, "RPBE": -7.1, "spread": 1.7}, "perfect crystal": {"r²SCAN": -11.0, "PBEsol": -11.3, "RPBE": -9.8, "spread": 1.5}}}}, "structures": {"of": "the Nb vacancy, at the boundary, relaxed in r²SCAN", "cell_A": [[9.3435, 0.0, 0.0], [4.6718, 8.5826, 0.0], [0.0, 0.0, 27.026]], "boundary_at_z_A": 13.51, "symbols": "Nb Nb Nb Nb Nb Nb Nb Nb Nb Nb Nb Nb Nb Nb Nb Nb Nb Nb Nb Nb Nb Nb Nb Nb Nb Nb Nb Nb Nb Nb Nb Nb Nb Nb Nb Nb Nb Nb Nb Nb Nb Nb Nb Nb Nb Nb Nb Nb Nb Nb Nb Nb Nb Nb Nb Nb Nb Nb Nb Nb Nb Nb Nb Nb Nb Nb Nb Nb Nb Nb Nb Nb Nb Nb Nb Nb Nb Nb Nb Nb Nb Nb Nb Nb Nb Nb Nb Nb Nb Nb Nb Nb Nb Nb Nb Nb Nb Nb Nb Nb Nb Nb Nb Nb Nb Nb Nb Nb Nb Nb Nb Nb Nb Nb Nb Nb Nb Nb Nb", "lowest_form_A": [[0.0, 2.06, 0.68], [2.34, 0.63, 26.34], [4.67, 2.06, 0.68], [7.01, 0.63, 26.34], [4.67, 4.92, 0.68], [7.01, 3.49, 26.34], [4.67, 7.78, 0.68], [7.01, 6.35, 26.34], [9.34, 4.92, 0.68], [11.68, 3.49, 26.34], [9.34, 7.78, 0.68], [11.68, 6.35, 26.34], [2.34, 1.23, 2.07], [0.0, 0.29, 3.4], [2.33, 2.18, 4.75], [-0.0, 1.2, 6.1], [2.33, 0.27, 7.46], [-0.01, 2.18, 8.75], [2.26, 1.18, 10.18], [2.38, 2.3, 12.86], [-0.02, 0.73, 14.07], [2.26, 1.6, 15.53], [-0.01, 2.57, 16.86], [2.32, 0.68, 18.21], [-0.01, 1.64, 19.57], [2.33, 2.6, 20.93], [-0.0, 0.71, 22.28], [2.34, 1.7, 23.63], [0.0, 2.64, 24.96], [7.01, 1.23, 2.07], [4.67, 0.29, 3.39], [7.01, 2.18, 4.75], [4.67, 1.22, 6.09], [7.01, 0.27, 7.46], [4.66, 2.18, 8.78], [7.06, 1.17, 10.18], [4.66, 0.26, 11.44], [6.94, 2.3, 12.86], [4.66, 0.76, 14.17], [7.05, 1.6, 15.53], [4.66, 2.56, 16.88], [7.01, 0.68, 18.21], [4.66, 1.66, 19.55], [7.0, 2.61, 20.93], [4.67, 0.72, 22.27], [7.01, 1.7, 23.63], [4.67, 2.64, 24.95], [7.01, 4.09, 2.07], [4.67, 3.15, 3.4], [7.01, 5.04, 4.74], [4.67, 4.08, 6.09], [6.99, 3.13, 7.47], [4.66, 5.06, 8.8], [6.97, 4.05, 10.15], [4.66, 3.11, 11.41], [6.99, 5.14, 12.81], [4.66, 3.62, 14.23], [7.01, 4.47, 15.55], [4.66, 5.42, 16.9], [7.01, 3.54, 18.23], [4.66, 4.52, 19.58], [7.01, 5.47, 20.93], [4.67, 3.58, 22.28], [7.01, 4.56, 23.63], [4.67, 5.5, 24.96], [7.01, 6.95, 2.07], [4.67, 6.01, 3.4], [7.0, 7.9, 4.75], [4.67, 6.94, 6.11], [6.98, 6.0, 7.45], [4.66, 7.94, 8.9], [7.04, 6.9, 10.11], [4.66, 6.17, 11.48], [6.93, 8.02, 12.76], [4.66, 6.42, 14.25], [6.98, 7.34, 15.51], [4.66, 8.29, 16.85], [7.0, 6.41, 18.22], [4.66, 7.37, 19.57], [7.0, 8.33, 20.93], [4.67, 6.44, 22.28], [7.01, 7.42, 23.63], [4.67, 8.36, 24.96], [11.68, 4.09, 2.07], [9.35, 3.15, 3.4], [11.68, 5.04, 4.74], [9.34, 4.08, 6.08], [11.68, 3.13, 7.47], [9.33, 5.0, 8.8], [11.69, 4.05, 10.15], [9.33, 2.96, 11.43], [11.67, 5.14, 12.82], [9.33, 3.65, 14.12], [11.65, 4.47, 15.55], [9.33, 5.43, 16.88], [11.66, 3.54, 18.23], [9.34, 4.51, 19.58], [11.67, 5.47, 20.93], [9.34, 3.58, 22.28], [11.68, 4.56, 23.63], [9.34, 5.51, 24.96], [11.68, 6.95, 2.07], [9.35, 6.01, 3.4], [11.68, 7.9, 4.74], [9.34, 6.95, 6.1], [11.69, 6.0, 7.45], [9.34, 7.92, 8.79], [11.61, 6.89, 10.11], [9.33, 5.97, 11.46], [11.73, 8.02, 12.76], [9.33, 6.53, 14.16], [11.67, 7.34, 15.51], [9.33, 8.29, 16.86], [11.66, 6.41, 18.22], [9.34, 7.38, 19.56], [11.67, 8.33, 20.93], [9.34, 6.44, 22.28], [11.68, 7.42, 23.63], [9.34, 8.37, 24.96]], "top_of_the_easiest_route_A": [[0.0, 2.06, 0.68], [2.34, 0.63, 26.34], [4.67, 2.06, 0.68], [7.01, 0.63, 26.34], [4.67, 4.92, 0.68], [7.01, 3.49, 26.34], [4.67, 7.78, 0.68], [7.01, 6.35, 26.34], [9.34, 4.92, 0.68], [11.68, 3.49, 26.34], [9.34, 7.78, 0.68], [11.68, 6.35, 26.34], [2.33, 1.24, 2.07], [-0.0, 0.3, 3.4], [2.33, 2.19, 4.75], [-0.01, 1.21, 6.1], [2.36, 0.29, 7.46], [-0.02, 2.14, 8.79], [2.29, 1.2, 10.19], [2.38, 2.37, 12.87], [-0.02, 0.73, 14.07], [2.26, 1.58, 15.54], [-0.02, 2.55, 16.87], [2.3, 0.67, 18.23], [-0.01, 1.62, 19.59], [2.32, 2.6, 20.94], [-0.0, 0.7, 22.29], [2.33, 1.69, 23.63], [0.0, 2.64, 24.96], [7.01, 1.24, 2.07], [4.67, 0.3, 3.39], [7.01, 2.19, 4.75], [4.66, 1.24, 6.08], [6.97, 0.29, 7.46], [4.65, 2.26, 8.8], [7.01, 1.21, 10.19], [4.65, 0.35, 11.4], [6.91, 2.37, 12.87], [4.65, 0.71, 14.24], [7.04, 1.58, 15.55], [4.65, 2.54, 16.91], [7.01, 0.67, 18.23], [4.66, 1.65, 19.57], [7.01, 2.6, 20.94], [4.67, 0.71, 22.28], [7.01, 1.69, 23.63], [4.67, 2.64, 24.96], [7.01, 4.09, 2.07], [4.67, 3.16, 3.4], [7.01, 5.05, 4.74], [4.67, 4.1, 6.1], [6.98, 3.15, 7.48], [4.66, 5.12, 8.86], [7.04, 4.08, 10.13], [4.65, 3.42, 11.51], [6.92, 5.22, 12.78], [4.65, 3.52, 14.32], [7.0, 4.45, 15.53], [4.65, 5.42, 16.88], [7.0, 3.53, 18.24], [4.66, 4.5, 19.59], [7.0, 5.46, 20.94], [4.67, 3.57, 22.29], [7.01, 4.55, 23.64], [4.67, 5.5, 24.96], [7.01, 6.96, 2.07], [4.67, 6.02, 3.4], [7.01, 7.91, 4.74], [4.66, 6.93, 6.08], [6.99, 6.0, 7.44], [4.66, 7.91, 8.73], [7.03, 6.94, 10.11], [4.65, 7.44, 11.51], [7.02, 8.1, 12.84], [4.65, 6.37, 14.17], [6.94, 7.3, 15.52], [4.65, 8.28, 16.86], [6.99, 6.39, 18.22], [4.66, 7.34, 19.58], [7.0, 8.32, 20.93], [4.67, 6.42, 22.29], [7.01, 7.41, 23.63], [4.67, 8.36, 24.96], [11.68, 4.09, 2.07], [9.34, 3.15, 3.4], [11.67, 5.05, 4.74], [9.34, 4.09, 6.1], [11.68, 3.14, 7.48], [9.33, 5.05, 8.81], [11.6, 4.07, 10.13], [9.32, 3.03, 11.45], [11.72, 5.23, 12.78], [9.32, 3.64, 14.12], [11.64, 4.45, 15.53], [9.32, 5.4, 16.88], [11.65, 3.53, 18.24], [9.33, 4.49, 19.57], [11.67, 5.46, 20.94], [9.34, 3.57, 22.29], [11.68, 4.55, 23.64], [9.34, 5.5, 24.96], [11.68, 6.96, 2.07], [9.34, 6.02, 3.39], [11.67, 7.91, 4.74], [9.34, 6.95, 6.08], [11.67, 5.99, 7.44], [9.33, 7.97, 8.77], [11.61, 6.94, 10.12], [9.32, 6.03, 11.48], [11.62, 8.1, 12.84], [9.32, 6.45, 14.19], [11.71, 7.3, 15.52], [9.32, 8.25, 16.89], [11.67, 6.39, 18.22], [9.33, 7.36, 19.56], [11.67, 8.32, 20.93], [9.34, 6.43, 22.28], [11.68, 7.41, 23.63], [9.34, 8.36, 24.96]]}, "notes_on_the_results": {"doubts": ["For the Nb interstitial, at the boundary: its highest hop along [1-10] moves 4 atoms at once, by 7.1 Å in all, in a cell only 9.3 Å wide, so its barrier may depend on that width."]}, "run_times": ["search for forms and paths on the learned potential PET-MAD, 2 runs (119 to 121 atoms): 135 to 3,042 s each on 16 vCPUs (AMD EPYC, Intel Xeon).", "r²SCAN relaxations of forms, paths and saddles in our DFT code, 48 runs (119 to 129 atoms): 133 to 5,536 s each on 8 vCPUs (AMD EPYC, Intel Xeon).", "search for forms and paths on the learned potential PET-MAD, 24 runs (119 to 129 atoms): 3 to 3,168 s each on 8 vCPUs (AMD EPYC, Intel Xeon).", "r²SCAN single point, with a search for lower electronic states, in our DFT code, 19 runs (119 to 129 atoms): 26 to 59 s each on one H100.", "PBEsol stresses of the perfect crystal, for its lattice, in our DFT code (1 atoms): 9 s on 16 vCPUs (AMD EPYC).", "PBEsol single point, with a search for lower electronic states, in our DFT code, 3 runs (119 atoms): 231 to 674 s each on 16 vCPUs (AMD EPYC, AMD EPYC 9755, Intel Xeon).", "RPBE stresses of the perfect crystal, for its lattice, in our DFT code (1 atoms): 7 s on 16 vCPUs (AMD EPYC).", "RPBE single point, with a search for lower electronic states, in our DFT code, 3 runs (119 atoms): 244 to 447 s each on 16 vCPUs (AMD EPYC, AMD EPYC 9755).", "PBEsol single point, with a search for lower electronic states, in our DFT code, 10 runs (120 to 129 atoms): 12 to 25 s each on one H100.", "RPBE single point, with a search for lower electronic states, in our DFT code, 10 runs (120 to 129 atoms): 15 to 30 s each on one H100."]}